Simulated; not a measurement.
{"reaction": "Hf(N(CH3)2)4 + SiH4 → Hf(N(CH3)2)3(SiH3) + HN(CH3)2", "what": "Silylation in the gas: the SiH3 of SiH4 takes the place of N(CH3)2 on Hf, and that leaves with its H.", "about": "One reaction of two uncharged molecules in the gas. The first is a precursor for atomic layer or chemical vapour deposition, a fragment of one or the product of its earlier exchanges, and the other a co-reactant, etchant, by-product or radical that it may meet. Such reactions run where doses overlap, and are only analogues of those on a surface. The reaction was listed by rule, so the same pair may react faster in another way, and its molecules may never have been made. Each is taken as a monomer, though some, such as BH3 and many of Al's, dimerise. Formulas show which atoms are joined, and no multiple bonds.", "method": {"program": "PySCF 2.15.1, in Gaussian basis sets with density fitting. Elements beyond Kr have scalar-relativistic core potentials, and lighter ones no relativity.", "search": "The learned potential OrbMol-v2 searched each molecule's shapes, conformers and spins. It sought the path from random guesses with the bonds half made, and by drawing the free molecules together, and followed each saddle down on both sides. Isomers of one complex are taken to interconvert freely.", "structures": "The lowest few forms of each molecule and the lowest path's saddles were relaxed in ωB97X-D3(BJ), in def2-TZVP with def2-SVP on C and H. So were that path's intermediates, and the reactants' complex and the deepest one where the potential binds them by over 34 kJ/mol, in one whole spin. That functional also gave the harmonic vibrations (by finite differences), the dipoles, the Mayer bond orders and the Hirshfeld charges, whose free atoms are spherical, spin-restricted Hartree–Fock ones.", "energies": "Single points on those structures in def2-TZVPD, with no counterpoise correction. ωB97M-V is the main method, and each molecule has the spin that is lowest in it. Open shells are unrestricted, and so is a singlet saddle, pair's complex or molecule with a partly filled d shell, where ωB97X-D3(BJ) finds that lower. Those states were tested for stability only in that functional, from which the others start. The d⁰ molecules of Cr, Ru and Os were tested too, unless a doubt says otherwise, but are taken as open shells only where all four functionals prefer that by 8 kJ/mol or more, since exact exchange favours it. Other singlet molecules are restricted and untested. r²SCAN has no exact exchange, and usually puts barriers too low. Spin–orbit coupling is left out, but for the levels of free O, OH and halogen atoms, which are from separate first-order PBE0 runs in our DFT code.", "thermal_terms": "Ideal gases at 1 bar, of rigid rotors with unscaled harmonic vibrations, each in one conformer. The entropy of modes under about 100 cm⁻¹ is damped by Grimme's formula. All the methods share these terms.", "rates": "Transition-state theory from the free reactants over each saddle, with Eckart's tunnelling. That is in series with their meeting, as hard spheres 5 Å across, and with the products' parting, by detailed balance with such a meeting (or for a single product, with its falling apart at kT/h). They're forward rates, in the limit of high pressure, with any complex in a steady state. An error of 10 kJ/mol changes one eightfold at 300 °C. The shared entropies' error can be tenfold too, and isn't in the spread."}, "known_errors": ["Against measurements on small molecules, ωB97M-V missed three of our five marks. Its reaction enthalpies are off by 7 kJ/mol on average (8%) in 27 cases with no transition metal, which passed, and by 20 (24%) in 14 with one, which missed. Its 16 rates of abstraction are off threefold on average, which passed. Its 12 other rates are off twentyfold, and their changes between like cases by 106%, which missed. The worst are its only two of transition metals: Ti(NMe2)4 with NH3 is ten million times too slow, for no known reason, and Fe(CO)4 with H2, which changes spin, 20,000 times too fast. Its 20 activation energies are off by 7 kJ/mol (42%), which missed. In that order CCSD(T), which lacks that Ti case, is off by 6%, 16%, elevenfold, eightfold and 21%. Four more cases have no calculated rate. Nearly all the rates are of silanes and germanes, and none is of Mo, W, Ru, Rh or Ir, nor of an exchange between centres, a silylation, an addition to an oxo or a transfer of O.", "In 47 random cases with a rate, most of them small, a separate search from other random starts gave one over ten times higher in 1 (2%), by 300,000 times, and over ten times lower in 2.", "DFT refines only the potential's lowest saddle for a stage, unless that fails. "], "molecules": {"Hf(N(CH3)2)4": {"spin": "singlet", "reacting_bonds": ["Hf–N 2.05 Å, order 1.04"], "charges_e": ["Hf +0.70"], "dipole_D": 0.01, "symmetry_number": 2}, "SiH4": {"spin": "singlet", "reacting_bonds": ["H–Si 1.48 Å, order 0.96"], "dipole_D": 0.0, "symmetry_number": 12}, "Hf(N(CH3)2)3(SiH3)": {"spin": "singlet", "reacting_bonds": ["Hf–Si 2.74 Å, order 0.91"], "charges_e": ["Hf +0.59"], "dipole_D": 3.85, "symmetry_number": 3}, "HN(CH3)2": {"spin": "singlet", "reacting_bonds": ["H–N 1.01 Å, order 0.98"], "dipole_D": 1.07, "symmetry_number": 1}}, "reaction_enthalpy_at_298_K_kJ_mol": {"ωB97M-V": 85.2, "PW6B95-D3(BJ)": 76.5, "PBE0-D3(BJ)": 71.5, "r²SCAN-D4": 81.1, "range": "13.7 kJ/mol, 17% of their mean size", "signs": "agree"}, "of_which_zero_point_kJ_mol": 13.6, "reaction_entropy_at_298_K_J_mol_K": 22.9, "ωB97M-V_reaction_free_energy_at_1_bar_kJ_mol": {"100 °C": 76.1, "200 °C": 72.9, "300 °C": 69.6, "400 °C": 66.2}, "paths": [{"whole_spin": "singlet", "tries": 176, "path": "The lowest found. A lower one may exist.", "stages": [{"saddle_between": "the reactants' complex and the products' complex, by descents in DFT", "imaginary_mode_cm-1": "1357i", "enthalpy_over_the_free_reactants_at_298_K_kJ_mol": {"ωB97M-V": 110.2, "PW6B95-D3(BJ)": 101.1, "PBE0-D3(BJ)": 87.4, "r²SCAN-D4": 89.3, "range": "22.8 kJ/mol, 24% of their mean size", "signs": "agree"}, "of_which_zero_point_kJ_mol": 2.0, "entropy_at_298_K_J_mol_K": -142.8, "parting": ["Hf–N 2.20 Å, order 0.58", "H–Si 1.85 Å, order 0.50"], "forming": ["Hf–Si 3.03 Å, order 0.41", "H–N 1.36 Å, order 0.31"], "other_bonds_between_the_two": ["Hf–H 2.17 Å, order 0.18"], "charge_on_the_first_reactants_atoms_e": 0.16, "structure_Å": "Hf 0.00 0.00 0.00; C 0.44 1.32 2.88; H -0.47 0.74 3.11; H 1.23 1.02 3.59; H 0.21 2.39 3.07; N 0.83 1.10 1.51; C 2.00 1.87 1.13; H 2.90 1.58 1.72; H 1.85 2.96 1.28; H 2.25 1.72 0.07; C -0.88 2.82 -0.92; H -0.22 3.54 -1.45; H -1.93 3.10 -1.15; H -0.73 2.96 0.16; N -0.60 1.45 -1.31; C -0.77 1.25 -2.73; H -0.51 0.22 -3.02; H -1.82 1.42 -3.05; H -0.13 1.93 -3.32; C 2.61 -0.47 -1.73; H 3.47 0.05 -1.27; H 2.03 0.28 -2.30; H 3.00 -1.21 -2.45; N 1.76 -1.09 -0.73; C 2.42 -2.15 0.02; H 1.66 -2.76 0.55; H 3.12 -1.75 0.78; H 2.98 -2.83 -0.64; C -2.93 -0.71 1.06; H -3.22 0.06 0.33; H -3.44 -1.65 0.76; H -3.32 -0.41 2.05; N -1.50 -0.86 1.07; C -1.03 -1.88 1.99; H 0.08 -1.93 1.99; H -1.40 -2.89 1.74; H -1.32 -1.66 3.04; Si -1.04 -2.26 -1.72; H -1.45 -3.41 -0.86; H 0.64 -1.63 -1.29; H -2.26 -1.40 -1.86; H -0.83 -2.83 -3.09"}], "lowest_complexes_found": [{"what": "the products' complex", "enthalpy_over_the_free_reactants_at_298_K_kJ_mol": {"ωB97M-V": 15.1, "PW6B95-D3(BJ)": 11.2, "PBE0-D3(BJ)": 6.9, "r²SCAN-D4": 17.9, "range": "11.0 kJ/mol, 86% of their mean size", "signs": "agree"}, "entropy_at_298_K_J_mol_K": -148.4, "parting": ["Hf–N 2.48 Å, order 0.30", "H–Si 3.16 Å, order 0.00"], "forming": ["Hf–Si 2.76 Å, order 0.88", "H–N 1.02 Å, order 0.94"], "charge_on_the_first_reactants_atoms_e": 0.16}]}], "rates": {"°C": [100, 200, 300, 400], "log10_rate_constant_cm3_per_molecule_and_s": {"ωB97M-V": [-28.7, -25.4, -23.2, -21.6], "PW6B95-D3(BJ)": [-27.5, -24.4, -22.4, -20.9], "PBE0-D3(BJ)": [-25.6, -22.9, -21.1, -19.8], "r²SCAN-D4": [-26.0, -23.2, -21.4, -20.0], "range": [3.1, 2.5, 2.1, 1.8]}, "ωB97M-V_log10_chance_per_collision": [-19.4, -16.1, -13.9, -12.3], "ωB97M-V_limited_at_300_°C_by": "a saddle", "ωB97M-V_tunnelling_factor_at_the_highest_saddle": [3.2, 2.1, 1.6, 1.4]}, "run_times": ["search over shapes, conformers and spins, with the learned potential OrbMol-v2, 2 runs (32 to 37 atoms): 139 to 169 s each on 16 vCPUs (AMD EPYC).", "ωB97X-D3(BJ) relaxations and vibrations, and single points in four functionals, in PySCF, 2 runs (32 to 37 atoms): 3,607 to 4,979 s each on 16 vCPUs (AMD EPYC, Intel Xeon).", "search over shapes, conformers and spins, with the learned potential OrbMol-v2, 2 runs (5 to 10 atoms): 13 to 25 s each on 4 vCPUs (AMD EPYC, Intel Xeon).", "ωB97X-D3(BJ) relaxations and vibrations, and single points in four functionals, in PySCF, 2 runs (5 to 10 atoms): 24 to 95 s each on 4 vCPUs (AMD EPYC).", "search for a reaction's path, with the learned potential OrbMol-v2, 2 runs (42 atoms): 2,126 to 2,186 s each on 16 vCPUs (AMD EPYC).", "ωB97X-D3(BJ) saddle search and vibrations, and single points in four functionals, in PySCF (42 atoms): 11,634 s on 32 vCPUs (AMD EPYC).", "ωB97X-D3(BJ) relaxation of a complex, its vibrations, and single points in four functionals, in PySCF (42 atoms): 5,365 s on 32 vCPUs (AMD EPYC)."]}